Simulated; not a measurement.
{"material": "P3₁21 BaZnO₂(01-12) on Fm-3m PbS(100)", "family": "junctions of semiconductors and insulators", "design": {"substrate": "PbS", "film": "BaZnO2", "fit": 1}, "method": "One abrupt interface between two stoichiometric slabs in vacuum, at 0 K, with the film strained to the substrate. Indices are on the axes of each space group's standard setting. Each crystal was relaxed beforehand in r²SCAN+rVV10 in VASP. The learned potential PET-MAD ranked its faces and endings, and with D3 chose the arrangement, and but for magnetic metals and some other magnets set the film's thinning and inner displacements and each slab's far face, which DFT holds as they are. r²SCAN+rVV10 in our DFT code (PAW, 480 eV, dipole correction) relaxed up to 6 Å on each side of the interface, and the same atoms of each slab alone, for up to three pairs of endings. The values are those of the pair with the highest work of separation less the cost of its two cuts, which is the potential's less what the bare slabs gain in DFT. Band edges are those of the unstrained bulk crystals in HSE06, plus any spin–orbit shift, lined up by the atoms' potentials in each slab's middle, and followed to the interface along any field there. The spin–orbit shifts of PbS are HSE06's own, on that build. They're how far the whole zone's edges move, against the mean potential, when the coupling is turned on. The spin–orbit shifts of BaZnO₂ are from r²SCAN in VASP.", "check_against_measurements": {"summary": "The valence offsets were compared with published measurements on 103 pairs, whatever face was measured, and the conduction offsets on 40, many of them derived from measured gaps. They were 0.91 and 0.93 eV off (root mean square). Half of the valence offsets were within 0.38 eV, but 19 missed by over 1 eV, and the worst by 3.9 eV. Sorted afterwards, those with a face that is said to be made neutral by a partly filled plane, or with a warning of a field, did no better than predicting no change, and those with a gap of over 6 eV were about 1.2 eV off. The work and the dipole are unchecked. About a fifth of the library was added after this comparison: most of its magnets, ordered alloys and semimetals, every crystal of over 24 atoms, and those with Pr, Nd or a noble gas.", "properties": {"valence offset": {"bar": "missed, with a mean error in a change of 0.92 eV, against a bar of 0.35 and 1.76 for predicting no change", "least_change_taken_as_resolved": "0.95 eV"}, "conduction offset": {"bar": "missed, with a mean error in a change of 0.70 eV, against a bar of 0.35 and 1.42 for predicting no change", "least_change_taken_as_resolved": "0.95 eV"}}}, "known_limit": "Our DFT code often warns that a k-mesh, which is shifted off Γ, lacks the crystal's symmetry. For 107 bulk crystals with that warning, the HSE06 gaps were within 0.1 eV of VASP's. Its effect on the slabs is untested.", "warnings": ["Nothing tests how far the two crystals would react in time, or whether this interface could be grown. Other faces, endings or oxygen contents can give very different values."], "caution": "Some of these results are doubtful; see the notes after them.", "substrate": {"formula": "PbS", "space_group": "Fm-3m", "lattice_lengths_A": [5.944, 5.944, 5.944], "face": "(100)", "cells_in_the_ending": 1, "outer_planes_before_relaxing": "PbS, PbS at 3.0 Å", "on_the_relaxed_bare_face": "each element's outermost atom lies at a depth of 0.0 Å for Pb and 0.0 Å for S", "hse06_gap_eV": 0.3, "r2scan_rvv10_gap_without_spin_orbit_coupling_eV": 0.59, "spin_orbit_coupling_included": true, "bare_ionisation_energy_eV": 4.41, "bare_electron_affinity_eV": 4.1}, "film": {"formula": "BaZnO2", "space_group": "P3_121", "lattice_lengths_A": [5.863, 5.863, 6.701], "face": "(01-12)", "cells_in_the_ending": 1, "outer_planes_before_relaxing": "O, O at 0.3 Å, Ba₃Zn₂O at 1.2 Å, ZnO at 1.5 Å (the cut goes through a plane of O₂, and leaves it partly filled, with O)", "on_the_relaxed_bare_face": "each element's outermost atom lies at a depth of 0.0 Å for O, 0.8 Å for Ba and 1.1 Å for Zn", "note": "The lattice lengths are the unstrained crystal's, and the bare levels the strained film's.", "hse06_gap_eV": 3.98, "r2scan_rvv10_gap_without_spin_orbit_coupling_eV": 2.82, "spin_orbit_coupling_included": true, "bare_ionisation_energy_eV": 6.02, "bare_electron_affinity_eV": 2.04}, "fit": "1 cell of BaZnO₂(01-12) on 4 of PbS(100), with [2-1-10] along [001], in 70.7 Å² and 148 atoms; the film is strained by +1.4% and −2.3% in the plane and +0.4% along its normal", "values": {"valence_offset_eV": -1.76, "conduction_offset_eV": 1.91, "work_of_separation_J_per_m2": 0.99, "shortest_distance_across_A": 2.19, "interface_dipole_eV": -0.15, "alignment": "straddling (type I), with the lower conduction edge in PbS and the higher valence edge in PbS"}, "standard_errors": {}, "definitions": {"valence_offset_eV": "The film's valence edge less the substrate's.", "conduction_offset_eV": "The film's conduction edge less the substrate's.", "work_of_separation_J_per_m2": "The energy to part the interface into two relaxed slabs, with the film still strained.", "shortest_distance_across_A": "The shortest distance between an atom of the substrate and one of the film.", "interface_dipole_eV": "How far joining raises the film's levels against the substrate's, from where a common vacuum level puts them."}, "search": ["the learned potential PET-MAD, with D3's dispersion, relaxed 32 placings, and has a work of separation of 0.98 J/m² for this one", "PbS ends, before relaxing and in one cell of its face, in PbS, PbS at 3.0 Å", "BaZnO₂ ends, before relaxing and in one cell of its face, in O, O at 0.3 Å, Ba₃Zn₂O at 1.2 Å, ZnO at 1.5 Å (the cut goes through a plane of O₂, and leaves it partly filled, with O)", "BaZnO₂ is chiral, and the search may have laid it in either hand"], "other_endings": [], "bonding": "shortest distance across 2.19 Å (O–Pb, the film's atom first); contacts within 1.17 times their covalent radii and 0.7 Å of both atoms' shortest: O–Pb 4.2 per nm² at 2.19–2.47 Å, Zn–S 2.8 per nm² at 2.41–2.54 Å, Ba–S 2.8 per nm² at 3.27–3.40 Å, Ba–Pb 1.4 per nm² at 3.79 Å", "structure": {"cell_A": [[4.203, 4.203, 0.0], [-8.407, 8.407, 0.0], [0.0, 0.0, 56.0]], "symbols": "Pb S Pb S Pb S Pb S Pb S Pb S Pb S Pb S Pb S Pb S Pb S Pb S Pb S Pb S Pb S Pb S Pb S Pb S Pb S Pb S Pb S Pb S Pb S Pb S Pb S Pb S Pb S Pb S Pb S Pb S Pb S Pb S O O Zn O Ba Ba Zn Ba O Zn O O O O Zn O Ba Ba Zn Ba O Zn O O O O Zn O Ba Ba Zn Ba O Zn O O O O Zn O Ba Ba Zn Ba O Zn O O O O Zn O Ba Ba Zn Ba O Zn O O O O Zn O Ba Ba Zn Ba O Zn O O O O Zn O Ba Ba Zn Ba O Zn O O", "substrate_atoms": 64, "positions_from_the_learned_potential_A": [[-2.1, 6.31, 7.14], [-4.2, 4.21, 7.19], [-4.2, 4.2, 9.96], [-2.1, 6.3, 9.92], [-2.1, 6.3, 13.07], [-4.2, 4.2, 13.07], [0.0, 8.41, 16.04], [-2.1, 6.3, 16.04], [-2.1, 6.3, 19.02], [0.0, 8.41, 19.02], [0.0, 8.41, 21.99], [-2.1, 6.3, 21.99], [-2.23, 6.25, 25.1], [-4.19, 4.27, 24.8], [-0.44, 8.2, 28.0], [-2.6, 6.15, 28.08], [-6.3, 6.31, 7.14], [-4.2, 8.41, 7.19], [-4.2, 8.4, 9.96], [-6.3, 6.3, 9.92], [-6.3, 6.3, 13.07], [-4.2, 8.41, 13.07], [-4.2, 8.41, 16.04], [-6.3, 6.3, 16.04], [-2.1, 10.51, 19.02], [-4.2, 8.41, 19.02], [-4.2, 8.41, 21.99], [-2.1, 10.51, 21.99], [-2.11, 10.4, 24.86], [-4.1, 8.42, 24.82], [-4.47, 8.22, 28.1], [-2.43, 10.26, 28.66], [-6.3, 10.51, 7.14], [0.01, 0.01, 7.19], [-8.4, 8.4, 9.96], [-6.3, 10.51, 9.92], [2.1, 2.1, 13.07], [0.0, 0.0, 13.07], [0.0, 0.0, 16.04], [2.1, 2.1, 16.04], [-6.3, 10.51, 19.02], [0.0, 0.0, 19.02], [0.0, 0.0, 21.99], [-6.3, 10.51, 21.99], [2.02, 2.13, 24.9], [-8.37, 8.44, 25.05], [3.99, 4.24, 27.82], [1.59, 2.12, 28.57], [-2.1, 2.1, 7.14], [0.01, 4.21, 7.19], [0.0, 4.2, 9.96], [-2.1, 2.1, 9.92], [-2.1, 2.1, 13.07], [0.0, 4.2, 13.07], [-0.0, 4.2, 16.04], [-2.1, 2.1, 16.04], [2.1, 6.3, 19.02], [-0.0, 4.2, 19.02], [-0.0, 4.2, 21.99], [-2.1, 2.1, 21.99], [-2.15, 2.17, 24.95], [0.05, 4.15, 24.97], [0.12, 4.51, 28.2], [2.12, 6.27, 27.77], [-1.57, 9.49, 48.86], [-1.19, 4.42, 48.5], [0.1, 5.39, 47.74], [-4.18, 10.45, 47.75], [-6.2, 7.6, 48.05], [-3.55, 4.99, 47.91], [2.55, 2.68, 47.52], [-0.8, 2.14, 47.7], [1.75, 4.31, 47.54], [-2.87, 8.89, 47.7], [-3.79, 7.47, 46.83], [0.62, 6.8, 46.65], [-6.85, 9.74, 46.45], [-1.95, 9.77, 45.85], [-4.6, 6.46, 45.26], [-0.77, 2.74, 45.14], [1.28, 4.37, 44.9], [-4.34, 9.9, 45.02], [-2.57, 3.37, 45.06], [-1.55, 7.32, 45.02], [-3.1, 5.17, 44.91], [0.54, 1.27, 44.82], [3.78, 4.02, 44.03], [-4.45, 7.59, 43.71], [0.89, 6.47, 43.51], [1.47, 2.12, 43.19], [2.98, 3.05, 42.46], [-1.56, 7.82, 42.37], [-3.68, 5.21, 42.28], [-0.98, 2.36, 42.22], [-3.37, 8.37, 42.23], [-6.54, 8.05, 42.18], [-3.93, 10.17, 42.11], [-0.28, 6.33, 42.0], [-1.24, 4.84, 41.25], [3.12, 4.2, 40.93], [-4.14, 7.29, 40.71], [0.65, 7.15, 40.38], [-2.05, 3.88, 39.65], [-6.59, 8.65, 39.57], [-4.51, 10.24, 39.47], [-1.81, 7.39, 39.42], [0.01, 0.79, 39.42], [1.04, 4.68, 39.38], [-0.56, 2.59, 39.3], [-5.31, 7.16, 39.19], [-2.07, 9.87, 38.45], [-1.91, 5.02, 38.12], [3.44, 3.92, 37.9], [-4.38, 7.97, 37.58], [-2.88, 8.91, 36.85], [0.99, 5.27, 36.76], [-1.13, 2.66, 36.67], [-6.84, 8.22, 36.61], [-0.82, 5.82, 36.62], [-3.99, 5.5, 36.57], [-1.38, 7.62, 36.49], [2.27, 3.78, 36.38], [1.31, 2.29, 35.64], [-2.74, 10.05, 35.31], [-1.58, 4.72, 35.12], [3.22, 4.6, 34.78], [0.5, 1.34, 34.02], [-4.03, 6.02, 33.95], [-1.91, 7.65, 33.84], [0.71, 4.72, 33.8], [-5.83, 6.63, 33.84], [-4.79, 10.54, 33.81], [-6.38, 8.46, 33.78], [-2.76, 4.49, 33.63], [0.65, 7.12, 32.89], [0.63, 2.38, 32.36], [-2.4, 9.85, 32.29], [-1.76, 5.33, 32.09], [-0.43, 6.29, 31.17], [-4.81, 11.29, 31.28], [-6.89, 8.53, 31.2], [-4.18, 5.83, 31.12], [1.82, 3.27, 30.85], [-1.62, 2.92, 30.91], [0.75, 4.8, 30.52], [-3.57, 9.79, 30.76], [-4.52, 8.21, 30.34], [0.05, 7.74, 30.08]], "relaxed_positions_A": [[-2.1, 6.31, 7.14], [-4.2, 4.21, 7.19], [-4.2, 4.2, 9.96], [-2.1, 6.3, 9.92], [-2.1, 6.3, 13.07], [-4.2, 4.2, 13.07], [0.0, 8.41, 16.04], [-2.1, 6.3, 16.04], [-2.1, 6.3, 19.02], [0.0, 8.41, 19.02], [0.0, 8.41, 21.99], [-2.1, 6.3, 21.99], [-2.22, 6.24, 25.09], [-4.17, 4.26, 24.8], [-0.45, 8.19, 27.97], [-2.67, 6.11, 28.07], [-6.3, 6.31, 7.14], [-4.2, 8.41, 7.19], [-4.2, 8.4, 9.96], [-6.3, 6.3, 9.92], [-6.3, 6.3, 13.07], [-4.2, 8.41, 13.07], [-4.2, 8.41, 16.04], [-6.3, 6.3, 16.04], [-2.1, 10.51, 19.02], [-4.2, 8.41, 19.02], [-4.2, 8.41, 21.99], [-2.1, 10.51, 21.99], [-2.11, 10.4, 24.86], [-4.11, 8.44, 24.83], [-4.5, 8.21, 28.09], [-2.45, 10.26, 28.65], [-6.3, 10.51, 7.14], [0.01, 0.01, 7.19], [-8.4, 8.4, 9.96], [-6.3, 10.51, 9.92], [2.1, 2.1, 13.07], [0.0, 0.0, 13.07], [0.0, 0.0, 16.04], [2.1, 2.1, 16.04], [-6.3, 10.51, 19.02], [0.0, 0.0, 19.02], [0.0, 0.0, 21.99], [-6.3, 10.51, 21.99], [2.03, 2.13, 24.89], [-8.38, 8.39, 25.05], [3.98, 4.24, 27.8], [1.61, 2.17, 28.58], [-2.1, 2.1, 7.14], [0.01, 4.21, 7.19], [0.0, 4.2, 9.96], [-2.1, 2.1, 9.92], [-2.1, 2.1, 13.07], [0.0, 4.2, 13.07], [0.0, 4.2, 16.04], [-2.1, 2.1, 16.04], [2.1, 6.3, 19.02], [0.0, 4.2, 19.02], [0.0, 4.2, 21.99], [-2.1, 2.1, 21.99], [-2.15, 2.18, 24.93], [0.07, 4.18, 24.99], [0.14, 4.56, 28.21], [2.14, 6.3, 27.76], [-1.57, 9.49, 48.85], [-1.2, 4.42, 48.49], [0.1, 5.39, 47.73], [-4.18, 10.45, 47.74], [-6.2, 7.59, 48.04], [-3.55, 4.99, 47.9], [2.55, 2.67, 47.51], [-0.81, 2.14, 47.68], [1.75, 4.31, 47.53], [-2.87, 8.89, 47.69], [-3.79, 7.47, 46.82], [0.61, 6.8, 46.63], [-6.86, 9.74, 46.44], [-1.95, 9.77, 45.84], [-4.61, 6.46, 45.25], [-0.78, 2.74, 45.13], [1.28, 4.37, 44.89], [-4.35, 9.9, 45.01], [-2.57, 3.37, 45.05], [-1.55, 7.32, 45.01], [-3.1, 5.17, 44.9], [0.53, 1.27, 44.81], [3.77, 4.02, 44.02], [-4.45, 7.59, 43.7], [0.88, 6.47, 43.5], [1.47, 2.12, 43.18], [2.98, 3.05, 42.45], [-1.56, 7.82, 42.36], [-3.69, 5.21, 42.27], [-0.99, 2.36, 42.21], [-3.38, 8.37, 42.22], [-6.55, 8.05, 42.17], [-3.94, 10.17, 42.1], [-0.29, 6.33, 41.99], [-1.25, 4.84, 41.24], [3.11, 4.2, 40.92], [-4.15, 7.29, 40.7], [0.64, 7.15, 40.37], [-2.05, 3.88, 39.64], [-6.59, 8.65, 39.56], [-4.51, 10.24, 39.46], [-1.82, 7.39, 39.41], [0.0, 0.79, 39.41], [1.03, 4.68, 39.37], [-0.56, 2.59, 39.29], [-5.32, 7.16, 39.18], [-2.07, 9.87, 38.44], [-1.92, 5.02, 38.11], [3.43, 3.92, 37.89], [-4.39, 7.97, 37.57], [-2.88, 8.91, 36.84], [0.99, 5.27, 36.75], [-1.14, 2.66, 36.66], [-6.85, 8.22, 36.6], [-0.82, 5.82, 36.61], [-4.0, 5.5, 36.56], [-1.39, 7.62, 36.48], [2.26, 3.78, 36.37], [1.3, 2.29, 35.63], [-2.74, 10.05, 35.3], [-1.58, 4.71, 35.11], [3.21, 4.6, 34.77], [0.5, 1.34, 34.01], [-4.02, 6.03, 33.96], [-1.91, 7.66, 33.83], [0.71, 4.72, 33.77], [-5.84, 6.63, 33.83], [-4.79, 10.54, 33.8], [-6.39, 8.46, 33.76], [-2.76, 4.5, 33.62], [0.61, 7.14, 32.89], [0.62, 2.39, 32.35], [-2.4, 9.84, 32.29], [-1.77, 5.33, 32.07], [-0.43, 6.3, 31.18], [-4.81, 11.27, 31.3], [-6.91, 8.53, 31.18], [-4.19, 5.81, 31.1], [1.82, 3.27, 30.85], [-1.63, 2.92, 30.89], [0.81, 4.84, 30.57], [-3.57, 9.78, 30.74], [-4.53, 8.19, 30.34], [0.04, 7.73, 30.06]], "largest_force_eV_per_A": 0.07}, "notes_on_the_results": {"warnings": ["Spin–orbit coupling may close or invert PbS's gap, so its edges may be out by a few tenths of an eV.", "BaZnO₂'s bare levels, and so the dipole, are those of its partly filled plane, and may be far from a real surface's. So may the line-up, where the crystals hardly bond.", "The comparison with measurements had no search of the whole zone, and took every spin–orbit shift from r²SCAN, so it doesn't test how the edges of PbS are found here."]}, "run_times": ["structure search with the learned potential PET-MAD and D3 (148 atoms): 247 s on 16 vCPUs (AMD EPYC).", "r²SCAN+rVV10 potentials and edges of a bulk crystal in our DFT code, 2 runs (2 to 12 atoms): 5 to 10 s each on 16 vCPUs (AMD EPYC, Intel Xeon).", "HSE06 band edges of a bulk crystal in our DFT code, 2 runs (2 to 12 atoms): 8 to 13 s each on 16 vCPUs (AMD EPYC).", "r²SCAN+rVV10 relaxation of a slab in our DFT code, 3 runs (64 to 148 atoms): 36 to 456 s each on 16 vCPUs (AMD EPYC, Intel Xeon).", "r²SCAN+rVV10 single point of a slab in our DFT code, 3 runs (64 to 148 atoms): 26 to 300 s each on 16 vCPUs (AMD EPYC, Intel Xeon).", "HSE06 band edges of PbS, at listed points and over the zone, in our DFT code (2 atoms): 9 s on 16 vCPUs (AMD EPYC).", "HSE06 band edges of PbS over the zone, without and with spin–orbit coupling, each started from r²SCAN, in our DFT code (2 atoms): 54 s on 16 vCPUs (Intel Xeon).", "HSE06 band edges of BaZnO₂, at listed points and over the zone, in our DFT code (12 atoms): 17 s on 16 vCPUs (AMD EPYC)."]}